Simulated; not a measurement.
{"material": "Pnma LaCrO₃(100) on Pm-3m RbAu(110)", "family": "junctions of semiconductors and insulators", "design": {"substrate": "RbAu", "film": "LaCrO3", "fit": 1}, "method": "One abrupt interface between two stoichiometric slabs in vacuum, at 0 K, with the film strained to the substrate. Indices are on the axes of each space group's standard setting. Each crystal was relaxed beforehand in r²SCAN+rVV10 in VASP. The learned potential PET-MAD ranked its faces and endings, and with D3 chose the arrangement, and but for magnetic metals and some other magnets set the film's thinning and inner displacements and each slab's far face, which DFT holds as they are. r²SCAN+rVV10 in our DFT code (PAW, 480 eV, dipole correction) relaxed up to 6 Å on each side of the interface, and the same atoms of each slab alone, for up to three pairs of endings. The values are those of the pair with the highest work of separation less the cost of its two cuts, which is the potential's less what the bare slabs gain in DFT. Band edges are those of the unstrained bulk crystals in HSE06, plus any spin–orbit shift from r²SCAN in VASP, lined up by the atoms' potentials in each slab's middle, and followed to the interface along any field there.", "check_against_measurements": {"summary": "The valence offsets were compared with published measurements on 103 pairs, whatever face was measured, and the conduction offsets on 40, many of them derived from measured gaps. They were 0.91 and 0.93 eV off (root mean square). Half of the valence offsets were within 0.38 eV, but 19 missed by over 1 eV, and the worst by 3.9 eV. Sorted afterwards, those with a face that is said to be made neutral by a partly filled plane, or with a warning of a field, did no better than predicting no change, and those with a gap of over 6 eV were about 1.2 eV off. The work and the dipole are unchecked. About a fifth of the library was added after this comparison: most of its magnets, ordered alloys and semimetals, every crystal of over 24 atoms, and those with Pr, Nd or a noble gas.", "properties": {"valence offset": {"bar": "missed, with a mean error in a change of 0.92 eV, against a bar of 0.35 and 1.76 for predicting no change", "least_change_taken_as_resolved": "0.95 eV"}, "conduction offset": {"bar": "missed, with a mean error in a change of 0.70 eV, against a bar of 0.35 and 1.42 for predicting no change", "least_change_taken_as_resolved": "0.95 eV"}}}, "warnings": ["HSE06 can miss a magnet's gap by over 1 eV. It makes those of iron(III)'s and chromium(III)'s oxides too wide, and those of manganese(II)'s compounds too narrow.", "Nothing tests how far the two crystals would react in time, or whether this interface could be grown. Other faces, endings or oxygen contents can give very different values."], "caution": "Some of these results are doubtful; see the notes after them.", "substrate": {"formula": "RbAu", "space_group": "Pm-3m", "lattice_lengths_A": [4.047, 4.047, 4.047], "face": "(110)", "cells_in_the_ending": 1, "outer_planes_before_relaxing": "RbAu, RbAu at 2.9 Å", "on_the_relaxed_bare_face": "each element's outermost atom lies at a depth of 0.0 Å for Rb and 0.2 Å for Au", "hse06_gap_eV": 0.18, "r2scan_rvv10_gap_without_spin_orbit_coupling_eV": 0.38, "spin_orbit_coupling_included": true, "bare_ionisation_energy_eV": 2.87, "bare_electron_affinity_eV": 2.69}, "film": {"formula": "LaCrO3", "space_group": "Pnma", "lattice_lengths_A": [5.47, 7.74, 5.513], "face": "(100)", "cells_in_the_ending": 1, "outer_planes_before_relaxing": "O₂, La₂Cr₂O₂ at 1.2 Å, O₄ at 2.6 Å (the cut goes through a plane of O₄, and leaves it partly filled, with O₂)", "on_the_relaxed_bare_face": "each element's outermost atom lies at a depth of 0.0 Å for O, 0.8 Å for La and 1.0 Å for Cr", "space_group_note": "The group is that without the spins. The cell was relaxed in a magnetic order of lower symmetry.", "note": "The lattice lengths are the unstrained crystal's, and the bare levels the strained film's.", "hse06_gap_eV": 4.41, "r2scan_rvv10_gap_without_spin_orbit_coupling_eV": 2.45, "spin_orbit_coupling_included": false, "bare_ionisation_energy_eV": 6.13, "bare_electron_affinity_eV": 1.73}, "fit": "1 cell of LaCrO₃(100) on 2 of RbAu(110), with [001] along [1-10], in 46.3 Å² and 102 atoms; the film is strained by +4.6% and +3.8% in the plane and −2.8% along its normal", "values": {"valence_offset_eV": -1.84, "conduction_offset_eV": 2.39, "work_of_separation_J_per_m2": 1.03, "shortest_distance_across_A": 2.78, "interface_dipole_eV": 1.43, "alignment": "straddling (type I), with the lower conduction edge in RbAu and the higher valence edge in RbAu"}, "standard_errors": {}, "definitions": {"valence_offset_eV": "The film's valence edge less the substrate's.", "conduction_offset_eV": "The film's conduction edge less the substrate's.", "work_of_separation_J_per_m2": "The energy to part the interface into two relaxed slabs, with the film still strained.", "shortest_distance_across_A": "The shortest distance between an atom of the substrate and one of the film.", "interface_dipole_eV": "How far joining raises the film's levels against the substrate's, from where a common vacuum level puts them."}, "search": ["the learned potential PET-MAD, with D3's dispersion, relaxed 32 placings of 2 pairs of endings, and has a work of separation of 0.99 J/m² for this one", "RbAu ends, before relaxing and in one cell of its face, in RbAu, RbAu at 2.9 Å", "LaCrO₃ ends, before relaxing and in one cell of its face, in O₂, La₂Cr₂O₂ at 1.2 Å, O₄ at 2.6 Å (the cut goes through a plane of O₄, and leaves it partly filled, with O₂)", "the potential has no spin, and was given Ga in place of Cr"], "other_endings": ["in the same DFT with LaCrO₃ ending in O₂, La₂Cr₂O₂ at 1.5 Å, O₄ at 2.9 Å (the cut goes through a plane of O₄, and leaves it partly filled, with O₂), which ranks 0.45 J/m² behind: valence offset −2.56 eV, conduction offset +1.67 eV, dipole +0.78 eV and work of separation 0.59 J/m², with a bare ionisation energy of 6.21 eV for LaCrO₃ and O–Au nearest across (its joined cell's furthest atom, of Au, moved 0.74 Å; less sure, for states deep in a bare slab's gap)"], "bonding": "shortest distance across 2.78 Å (O–Rb, the film's atom first); contacts within 1.17 times their covalent radii and 0.7 Å of both atoms' shortest: O–Rb 13.0 per nm² at 2.78–3.26 Å, Cr–Au 4.3 per nm² at 2.90 Å, La–Au 8.6 per nm² at 3.35–3.54 Å, La–Rb 2.2 per nm² at 3.36 Å", "magnetism": ["bulk LaCrO₃ is antiferromagnetic, with 2.7 µB on Cr, which came lowest from 4 collinear starts in VASP's r²SCAN before it was relaxed, by 28 meV for each magnetic atom; longer and non-collinear orders weren't tried, and the real crystal's may differ", "in our DFT code's spheres, which differ from VASP's, its magnetic atoms nearest the interface have 2.3 µB on Cr, against 2.2 µB on Cr at the bare face; inside the slab they have 2.3 to 2.4 µB on Cr", "LaCrO₃'s cells are counted as magnetic ones, and its slab's moments needn't cancel", "LaCrO₃'s edges leave out spin–orbit coupling", "with spins started as in the bulk, the joined cell has 0.0 µB, and its parts 0.0"], "moments_of_the_structures_atoms_bohr_magnetons": [0.0, 0.0, -0.0, 0.0, 0.0, -0.0, 0.0, -0.0, -0.0, 0.0, 0.0, 0.0, 0.0, 0.0, -0.0, 0.0, 0.0, 0.0, -0.0, -0.0, 0.0, 0.0, 0.0, 0.0, 0.0, -0.0, -0.0, -0.0, -0.0, -0.0, 0.0, -0.0, -0.04, 0.04, -0.0, 0.0, 2.26, -2.25, 0.0, -0.0, -0.01, 0.01, 0.01, -0.01, 0.0, 0.0, -2.33, 2.33, 0.0, 0.0, 0.0, -0.0, -0.01, 0.0, -0.0, 0.0, 2.35, -2.35, 0.0, -0.0, 0.0, -0.01, -0.01, 0.0, 0.0, 0.0, -2.34, 2.35, 0.0, 0.0, -0.01, 0.0, 0.0, -0.01, 0.0, 0.0, 2.35, -2.34, 0.0, -0.0, 0.0, -0.0, 0.0, -0.0, 0.0, 0.0, -2.34, 2.34, 0.0, -0.0, 0.01, -0.01, 0.0, -0.0, 0.0, -0.0, 2.29, -2.29, -0.0, 0.0, -0.03, 0.03], "structure": {"cell_A": [[0.0, 5.723, 0.0], [-8.093, 0.0, 0.0], [0.0, 0.0, 53.76]], "symbols": "Rb Au Rb Au Rb Au Rb Au Rb Au Rb Au Rb Au Rb Au Rb Au Rb Au Rb Au Rb Au Rb Au Rb Au Rb Au Rb Au O O La O Cr Cr O La O O O O La O Cr Cr O La O O O O La O Cr Cr O La O O O O La O Cr Cr O La O O O O La O Cr Cr O La O O O O La O Cr Cr O La O O O O La O Cr Cr O La O O", "substrate_atoms": 32, "positions_from_the_learned_potential_A": [[-4.05, 2.87, 7.01], [-2.03, 0.01, 7.19], [-4.05, 0.0, 9.95], [-2.03, 2.87, 9.87], [-4.05, 2.86, 12.75], [-2.02, 0.0, 12.75], [-4.05, 0.0, 15.61], [-2.02, 2.86, 15.61], [-4.05, 2.86, 18.47], [-2.02, 0.0, 18.47], [-4.05, 0.0, 21.33], [-2.02, 2.86, 21.33], [-4.05, 2.83, 24.28], [-2.03, 5.71, 24.04], [-4.06, 5.54, 26.84], [-1.86, 3.02, 27.48], [-0.0, 2.87, 7.01], [-6.08, 0.01, 7.19], [-0.0, 0.0, 9.95], [-6.07, 2.87, 9.87], [0.0, 2.86, 12.75], [-6.07, 0.0, 12.75], [0.0, 0.0, 15.61], [-6.07, 2.86, 15.61], [0.0, 2.86, 18.47], [-6.07, 0.0, 18.47], [0.0, 0.0, 21.33], [-6.07, 2.86, 21.33], [-0.0, 2.86, 24.25], [-6.08, 5.71, 24.04], [-0.02, 5.69, 26.85], [-6.26, 3.02, 27.48], [-1.93, 2.89, 46.75], [-6.21, 2.88, 46.75], [-4.07, 1.99, 45.92], [-0.01, 5.04, 45.77], [-6.2, 4.44, 45.69], [-1.92, 4.45, 45.69], [-4.08, 4.28, 45.59], [-0.02, 1.82, 45.74], [-2.31, 0.47, 44.8], [-5.82, 0.47, 44.79], [-1.7, 3.35, 44.15], [-6.43, 3.34, 44.15], [-4.07, 4.66, 43.25], [-0.02, 1.3, 43.14], [-6.11, 1.71, 43.14], [-2.02, 1.72, 43.14], [-4.06, 2.09, 43.16], [-0.02, 4.59, 42.97], [-2.34, 0.14, 41.95], [-5.79, 0.14, 41.95], [-1.74, 2.98, 41.61], [-6.4, 2.97, 41.61], [-4.06, 1.69, 40.52], [-0.0, 4.97, 40.47], [-6.09, 4.57, 40.43], [-2.04, 4.57, 40.43], [-4.08, 4.17, 40.39], [-0.02, 1.73, 40.35], [-2.34, 0.43, 39.25], [-5.78, 0.45, 39.25], [-1.73, 3.31, 38.96], [-6.39, 3.29, 38.96], [-4.07, 4.6, 37.86], [-0.04, 1.31, 37.81], [-6.09, 1.71, 37.78], [-2.04, 1.71, 37.78], [-4.05, 2.11, 37.74], [-0.01, 4.55, 37.69], [-2.35, 0.11, 36.59], [-5.79, 0.12, 36.6], [-1.74, 2.98, 36.3], [-6.4, 2.97, 36.3], [-4.06, 1.69, 35.2], [-0.0, 4.97, 35.16], [-6.09, 4.57, 35.12], [-2.04, 4.57, 35.12], [-4.08, 4.17, 35.08], [-0.02, 1.73, 35.04], [-2.31, 0.5, 33.98], [-5.81, 0.49, 33.98], [-1.76, 3.32, 33.6], [-6.37, 3.32, 33.59], [-4.07, 4.58, 32.53], [-0.02, 1.37, 32.44], [-6.07, 1.71, 32.46], [-2.06, 1.71, 32.45], [-4.06, 2.09, 32.4], [-0.02, 4.54, 32.35], [-2.3, 0.07, 31.38], [-5.84, 0.07, 31.38], [-1.79, 2.93, 30.84], [-6.34, 2.94, 30.84], [-4.07, 1.7, 29.87], [-0.03, 4.88, 29.93], [-6.03, 4.65, 29.78], [-2.1, 4.65, 29.79], [-4.07, 4.17, 29.9], [-0.02, 1.58, 29.81], [-2.21, 0.5, 28.76], [-5.93, 0.5, 28.76]], "relaxed_positions_A": [[-4.05, 2.87, 7.01], [-2.03, 0.01, 7.19], [-4.05, 0.0, 9.95], [-2.03, 2.87, 9.87], [-4.05, 2.86, 12.75], [-2.02, 0.0, 12.75], [-4.05, 0.0, 15.61], [-2.02, 2.86, 15.61], [-4.05, 2.86, 18.47], [-2.02, 0.0, 18.47], [-4.05, 0.0, 21.33], [-2.02, 2.86, 21.33], [-4.05, 2.84, 24.29], [-2.03, 5.73, 24.05], [-4.06, 5.54, 26.88], [-1.87, 3.02, 27.43], [-0.0, 2.87, 7.01], [-6.08, 0.01, 7.19], [-0.0, 0.0, 9.95], [-6.07, 2.87, 9.87], [0.0, 2.86, 12.75], [-6.07, 0.0, 12.75], [0.0, 0.0, 15.61], [-6.07, 2.86, 15.61], [0.0, 2.86, 18.47], [-6.07, 0.0, 18.47], [0.0, 0.0, 21.33], [-6.07, 2.86, 21.33], [-0.01, 2.87, 24.25], [-6.08, 5.73, 24.05], [-0.02, 5.71, 26.88], [-6.25, 3.02, 27.43], [-1.93, 2.88, 46.72], [-6.21, 2.87, 46.72], [-4.07, 1.98, 45.89], [-0.01, 5.04, 45.74], [-6.2, 4.44, 45.67], [-1.92, 4.44, 45.67], [-4.08, 4.27, 45.56], [-0.02, 1.81, 45.72], [-2.31, 0.46, 44.78], [-5.82, 0.47, 44.76], [-1.7, 3.34, 44.13], [-6.43, 3.34, 44.13], [-4.07, 4.66, 43.22], [-0.02, 1.3, 43.11], [-6.11, 1.71, 43.11], [-2.02, 1.71, 43.11], [-4.06, 2.08, 43.13], [-0.01, 4.58, 42.94], [-2.34, 0.13, 41.92], [-5.79, 0.13, 41.93], [-1.74, 2.97, 41.58], [-6.4, 2.96, 41.59], [-4.06, 1.68, 40.49], [-0.0, 4.96, 40.44], [-6.09, 4.56, 40.41], [-2.04, 4.57, 40.41], [-4.08, 4.16, 40.37], [-0.02, 1.73, 40.32], [-2.34, 0.43, 39.23], [-5.78, 0.44, 39.22], [-1.73, 3.31, 38.93], [-6.39, 3.29, 38.93], [-4.07, 4.59, 37.83], [-0.03, 1.3, 37.78], [-6.09, 1.7, 37.75], [-2.04, 1.7, 37.75], [-4.05, 2.1, 37.71], [-0.01, 4.54, 37.67], [-2.35, 0.1, 36.57], [-5.79, 0.12, 36.57], [-1.74, 2.97, 36.27], [-6.4, 2.96, 36.27], [-4.06, 1.68, 35.17], [-0.0, 4.96, 35.13], [-6.09, 4.56, 35.09], [-2.04, 4.57, 35.09], [-4.08, 4.16, 35.05], [-0.02, 1.73, 35.01], [-2.31, 0.46, 33.96], [-5.81, 0.46, 33.96], [-1.76, 3.29, 33.58], [-6.37, 3.29, 33.58], [-4.07, 4.54, 32.52], [-0.02, 1.33, 32.44], [-6.08, 1.69, 32.44], [-2.05, 1.69, 32.44], [-4.06, 2.05, 32.4], [-0.02, 4.51, 32.34], [-2.28, 0.02, 31.38], [-5.85, 0.02, 31.38], [-1.8, 2.91, 30.87], [-6.33, 2.91, 30.87], [-4.07, 1.73, 29.88], [-0.02, 4.9, 29.91], [-6.05, 4.67, 29.8], [-2.08, 4.67, 29.81], [-4.06, 4.25, 29.87], [-0.02, 1.59, 29.83], [-2.21, 0.56, 28.81], [-5.92, 0.56, 28.81]], "largest_force_eV_per_A": 0.038}, "notes_on_the_results": {"warnings": ["In the slab of LaCrO₃, the elements' potentials have shifted from the bulk's by amounts that differ by 0.31 eV, and their mean places its edges.", "LaCrO₃'s bare levels, and so the dipole, are those of its partly filled plane, and may be far from a real surface's. So may the line-up, where the crystals hardly bond."]}, "run_times": ["structure search with the learned potential PET-MAD and D3 (102 atoms): 317 s on 16 vCPUs (AMD EPYC).", "r²SCAN+rVV10 potentials and edges of a bulk crystal in our DFT code, 2 runs (2 to 20 atoms): 3 to 41 s each on 16 vCPUs (AMD EPYC, Intel Xeon).", "HSE06 band edges of a bulk crystal in our DFT code, 2 runs (2 to 20 atoms): 4 to 23 s each on 16 vCPUs (AMD EPYC).", "r²SCAN+rVV10 relaxation of a slab in our DFT code, 5 runs (32 to 102 atoms): 17 to 1,809 s each on 16 vCPUs (AMD EPYC).", "r²SCAN+rVV10 single point of a slab in our DFT code, 5 runs (32 to 102 atoms): 17 to 747 s each on 16 vCPUs (AMD EPYC, Intel Xeon)."]}